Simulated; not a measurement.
{"formula": "Ba3Tm2ReO9", "space_group": "P-3m1", "property": "orbital make-up of the electronic states", "method": {"name": "r²SCAN, with Löwdin's projections of the states", "program": "our DFT code", "known_error": "In our tests on 61 crystals, our DFT code and VASP agreed within 0.05 eV on a centre and 1 point on a share nine times in ten, but another choice of orbitals often changes a share by 10 to 60% of itself, and typically moves a centre by 0.1 eV, or by 0.3 for an early metal's d and 0.7 for a metal's p."}, "notes": ["Our DFT code projects the states on free atoms' orbitals, made orthogonal by Löwdin's method, and our own script averages over energy, so counts and shares are approximate.", "A shell's centre is the mean energy of the middle 80% of its filled states, over all its element's atoms, and its marks are the means around their 10% and 90% points. Its count includes its share of the bonds, so a formally empty shell has one too.", "What a shell has below the lowest energy that is counted, as in the 2s bands of N, O and F, is left out, so its count can be short.", "Energies are from the Fermi level, and states are counted down to −12 eV, or −17 for Ba 5p. A shell may have gaps between its marks, so its centre is a mean and needn't be a level. Weight in a distant band can pull a mark far out, and the centre too.", "Densities of states are of both spins, and are converged to about 5%, except beside narrow peaks and in dips. Those at the Fermi level are averaged over about 0.1 eV, so beside a steep edge they take in its tail.", "The rest of the states lies in shells that aren't named, such as most elements' outer s, or in no orbital, as between the atoms. Most metals' empty p shells aren't projected on, so their neighbours' counts and shares take in part of that weight.", "The empty d shell of Ba is projected on for the shares, and not for the counts.", "The d shells of Ba and Tm are wide enough to take in part of the neighbours' states, so their weight in the filled states and at the Fermi level can be too high.", "These states are calculated without spin–orbit coupling, which would split Ba 5p and Re 5d.", "The remaining notes are on the crystal's structure and ground state.", "Tm is calculated as trivalent, with its 4f electrons held in the core, so their moment and levels are left out. Its PAW file is pslibrary's, regenerated with an added f projector that was set by agreement with VASP.", "Without a U, r²SCAN can turn an insulating oxide or halide with moments into a metal.", "The ground state's values with spin–orbit coupling are our DFT code's without it, plus the changes that VASP finds in r²SCAN, since our DFT code can't add it with our PAW files that hold 4f electrons in the core.", "The magnetic orders were compared without spin–orbit coupling, which is strong on Re, and can change which is lowest.", "r²SCAN can give a metal moments that are too large, or that the real one lacks, and can choose the wrong order."], "caution": "The crystal's structure or ground state is in some doubt; see the notes after the results.", "structure": {"cell": {"a": 5.973, "c": 7.269}, "sites": [["Ba", "1a", 0, 0, 0], ["Ba", "2d", "1/3", "2/3", 0.3178], ["Tm", "2d", "1/3", "2/3", 0.8308], ["Re", "1b", 0, 0, 0.5], ["O", "3e", 0.5, 0, 0], ["O", "6i", 0.1537, 0.8463, 0.6486]], "relaxed_in": "r²SCAN", "starting_structure": "a guess, made by putting other elements into another crystal's structure, and relaxing or resizing it with learned potentials"}, "values": {"filled_shells": {"Ba 5p": {"electrons_per_atom": 5.9, "centre_eV": -12.94, "lower_mark_eV": -13.2, "upper_mark_eV": -12.3}, "Tm 5d": {"electrons_per_atom": 1.3, "centre_eV": -4.02, "lower_mark_eV": -6.2, "upper_mark_eV": -2.8}, "Re 5d": {"electrons_per_atom": 4.0, "centre_eV": -6.32, "lower_mark_eV": -7.3, "upper_mark_eV": -1.5}, "O 2p": {"electrons_per_atom": 5.0, "centre_eV": -3.89, "lower_mark_eV": -6.6, "upper_mark_eV": -2.5}}, "states_at_the_fermi_level_per_eV_per_atom": 0.13, "mean_states_per_eV_per_atom_in_ranges_from_the_fermi_level": {"−1.5 to 0 eV": 0.044, "−0.3 to 0 eV": 0.19, "0 to 0.3 eV": 0.26, "0 to 1.5 eV": 0.22}, "shares_at_the_fermi_level_percent": {"Re 5d": 54, "O 2p": 34, "Ba 5d": 5, "Tm 5d": 4, "the rest": 3}, "states_at_the_fermi_level_per_eV_per_atom_of_its_element": {"Ba 5d": 0.035, "Tm 5d": 0.043, "Re 5d": 1.06, "O 2p": 0.073}}, "ground_state": {"method": "r²SCAN", "program": "our DFT code", "energy_above_hull_meV_per_atom": 0, "magnetic_order_without_4f_moments": "ferromagnetic", "kind_of_order_is_decided_in_this_method": false}, "notes_on_the_results": {"notes": ["Within 1.5 eV of the Fermi level the density of states, per eV and atom and averaged over about 0.1 eV, is highest (0.47) at +0.45 eV. It stays above half of that from +0.12 to +0.62 eV. Unaveraged, it is under 0.002, as in a gap or a very light band, from about −1.97 to −0.52 eV.", "The remaining notes are on the crystal's structure and ground state.", "The magnetic order is undecided, since the lowest states are too close to rank with confidence.", "The Re ions lie on a symmetry axis and, by a rough count from the net moment, may have their d level partly filled. Uniform strains that split it led to no clearly lower state, but no run started from a Jahn–Teller distortion that alternates from ion to ion. So r²SCAN could have missed a gap that needs such a distortion, or an order of the orbitals or charges."]}, "run_times": {"this_property": ["Our DFT code, r²SCAN single point with density of states, 2 runs (15 atoms, 245 k-points, 1,521-point k-mesh for the density of states, spin-polarised): 44 to 61 s each on 16 vCPUs (Intel Xeon).", "Of these, the runs added for the analysis of the shells (methods run: r²SCAN) used 12 vCPU-minutes.", "Of these, the runs added for the analysis of the Fermi level (methods run: r²SCAN) used 16 vCPU-minutes.", "A calculation may also rest on runs that weren't added for it."]}}